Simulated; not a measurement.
{"formula": "GdMo4C4", "space_group": "I4/m", "property": "Bader charges", "method": {"name": "r²SCAN, with Bader's analysis of the density", "program": "our DFT code", "known_error": "In our tests on over 100 crystals, our DFT code's and VASP's mean charges of an element differed by 0.01 e in the median, and by about 0.3 e at most, in perchlorates, where our DFT code's match a calculation with all the electrons."}, "notes": ["A Bader charge is not an oxidation state: in a salt it's usually smaller, and in an alloy it also counts how the atoms share the space.", "Our own script averages the atoms' charges, and gives any maximum of the density on a bond between two like atoms of a non-metal or metalloid to those atoms.", "Electrons between the atoms, as in an electride, count as an atom's unless the density has a maximum there.", "The remaining notes are on the crystal's structure and ground state.", "r²SCAN can choose the wrong magnetic order in a metal."], "caution": "The crystal's structure or ground state is in some doubt; see the notes after the results.", "values": {"mean_charges_e": {"Gd": 1.7, "Mo": 1.13, "C": -1.56}, "mean_basin_volumes_Å3": {"Gd": 14.8, "Mo": 13.7, "C": 11.2}}, "structure": {"cell": {"a": 8.399, "c": 3.251}, "sites": [["Gd", "2a", 0, 0, 0], ["Mo", "8h", 0.1809, 0.37, 0], ["C", "8h", 0.2668, 0.5989, 0]], "relaxed_in": "r²SCAN", "starting_structure": "a guess, made by putting other elements into another crystal's structure, and relaxing or resizing it with learned potentials"}, "ground_state": {"method": "r²SCAN", "program": "our DFT code", "energy_above_hull_meV_per_atom": 0, "magnetic_order": "antiferromagnetic", "kind_of_order_is_decided_in_this_method": false}, "notes_on_the_results": {"notes": ["The remaining notes are on the crystal's structure and ground state.", "The magnetic order is undecided, since the lowest states are too close to rank with confidence."]}, "run_times": {"this_property": ["Our DFT code, r²SCAN single point with Bader charges (18 atoms, 540 k-points, spin-polarised): 2.4 min on 16 vCPUs (Intel Xeon)."]}}